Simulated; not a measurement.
{"formula": "NbPdSe5", "space_group": "Cmcm", "property": "Bader charges", "method": {"name": "r²SCAN+rVV10, with Bader's analysis of the density", "program": "our DFT code", "known_error": "In our tests on over 100 crystals, our DFT code's and VASP's mean charges of an element differed by 0.01 e in the median, and by about 0.3 e at most, in perchlorates, where our DFT code's match a calculation with all the electrons."}, "notes": ["Sites are numbered by element in the order of the structure's list, and are given only where an element's atoms differ by 0.05 e or more.", "A Bader charge is not an oxidation state: in a salt it's usually smaller, and in an alloy it also counts how the atoms share the space.", "Our own script averages the atoms' charges, and gives any maximum of the density on a bond between two like atoms of a non-metal or metalloid to those atoms.", "Electrons between the atoms, as in an electride, count as an atom's unless the density has a maximum there."], "values": {"mean_charges_e": {"Pd": 0.25, "Nb": 1.7, "Se": -0.39}, "charges_of_unlike_sites_e": {"Se1": -0.47, "Se2": -0.49, "Se3": -0.25}, "mean_basin_volumes_Å3": {"Pd": 15.6, "Nb": 12.5, "Se": 25.9}}, "structure": {"cell": {"a": 3.486, "b": 12.677, "c": 14.263}, "sites": [["Pd", "4a", 0, 0, 0], ["Nb", "4c", 0, 0.4951, 0.25], ["Se", "4c", 0, 0.8402, 0.25], ["Se", "8f", 0, 0.1038, 0.1489], ["Se", "8f", 0, 0.391, 0.0826]], "relaxed_in": "r²SCAN+rVV10", "starting_structure": "a guess, made by putting other elements into a known structure and scaling its cell"}, "ground_state": {"method": "r²SCAN+rVV10", "program": "our DFT code", "energy_above_hull_meV_per_atom": 15, "magnetic_order": "none"}, "run_times": {"this_property": ["Our DFT code, r²SCAN+rVV10 single point with Bader charges (14 atoms, 324 k-points): 16 s on 16 vCPUs (AMD EPYC)."]}}